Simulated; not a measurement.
{"formula": "KHfSe2F", "space_group": "P2_1/m", "property": "Bader charges", "method": {"name": "r²SCAN+rVV10, with Bader's analysis of the density", "program": "our DFT code", "known_error": "In our tests on over 100 crystals, our DFT code's and VASP's mean charges of an element differed by 0.01 e in the median, and by about 0.3 e at most, in perchlorates, where our DFT code's match a calculation with all the electrons."}, "notes": ["A Bader charge is not an oxidation state: in a salt it's usually smaller, and in an alloy it also counts how the atoms share the space.", "Our own script averages the atoms' charges, and gives any maximum of the density on a bond between two like atoms of a non-metal or metalloid to those atoms.", "The values leave out spin–orbit coupling.", "The remaining notes are on the crystal's structure and ground state.", "The gap in r²SCAN+rVV10 is typically 20 to 30% too narrow, by our tests."], "structure": {"cell": {"a": 7.531, "b": 3.839, "c": 8.899, "beta": 107.91}, "sites": [["K", "2e", 0.1899, 0.25, 0.3023], ["Hf", "2e", 0.3234, 0.25, 0.8206], ["Se", "2e", 0.655, 0.25, 0.3732], ["Se", "2e", 0.6987, 0.25, 0.9681], ["F", "2e", 0.0479, 0.25, 0.752]], "relaxed_in": "r²SCAN+rVV10", "starting_structure": "a guess, made by putting other elements into another crystal's structure, and relaxing or resizing it with learned potentials"}, "values": {"mean_charges_e": {"K": 0.85, "Hf": 2.28, "Se": -1.18, "F": -0.78}, "mean_basin_volumes_Å3": {"K": 20.5, "Hf": 12.6, "Se": 36.6, "F": 16.1}}, "ground_state": {"method": "r²SCAN+rVV10", "program": "our DFT code", "energy_above_hull_meV_per_atom": 0, "magnetic_order": "none"}, "run_times": {"this_property": ["Our DFT code, r²SCAN+rVV10 single point with Bader charges (10 atoms, 160 k-points): 20 s on 16 vCPUs (Intel Xeon)."]}}